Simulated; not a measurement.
{"material": "Fm-3m PbS(100) on Fm-3m HfO₂(111)", "family": "junctions of semiconductors and insulators", "design": {"substrate": "HfO2 Fm-3m", "film": "PbS", "fit": 1}, "method": "One abrupt interface between two stoichiometric slabs in vacuum, at 0 K, with the film strained to the substrate. Indices are on the axes of each space group's standard setting. Each crystal was relaxed beforehand in r²SCAN+rVV10 in VASP. The learned potential PET-MAD ranked its faces and endings, and with D3 chose the arrangement, and but for magnetic metals and some other magnets set the film's thinning and inner displacements and each slab's far face, which DFT holds as they are. r²SCAN+rVV10 in our DFT code (PAW, 480 eV, dipole correction) relaxed up to 6 Å on each side of the interface, and the same atoms of each slab alone, for up to three pairs of endings. The values are those of the pair with the highest work of separation less the cost of its two cuts, which is the potential's less what the bare slabs gain in DFT. Band edges are those of the unstrained bulk crystals in HSE06, plus any spin–orbit shift, lined up by the atoms' potentials in each slab's middle, and followed to the interface along any field there. The spin–orbit shifts of PbS are HSE06's own, on that build. They're how far the whole zone's edges move, against the mean potential, when the coupling is turned on. The spin–orbit shifts of HfO₂ are from r²SCAN in VASP.", "check_against_measurements": {"summary": "The valence offsets were compared with published measurements on 103 pairs, whatever face was measured, and the conduction offsets on 40, many of them derived from measured gaps. They were 0.91 and 0.93 eV off (root mean square). Half of the valence offsets were within 0.38 eV, but 19 missed by over 1 eV, and the worst by 3.9 eV. Sorted afterwards, those with a face that is said to be made neutral by a partly filled plane, or with a warning of a field, did no better than predicting no change, and those with a gap of over 6 eV were about 1.2 eV off. The work and the dipole are unchecked. About a fifth of the library was added after this comparison: most of its magnets, ordered alloys and semimetals, every crystal of over 24 atoms, and those with Pr, Nd or a noble gas.", "properties": {"valence offset": {"bar": "missed, with a mean error in a change of 0.92 eV, against a bar of 0.35 and 1.76 for predicting no change", "least_change_taken_as_resolved": "0.95 eV"}, "conduction offset": {"bar": "missed, with a mean error in a change of 0.70 eV, against a bar of 0.35 and 1.42 for predicting no change", "least_change_taken_as_resolved": "0.95 eV"}}}, "known_limit": "Our DFT code often warns that a k-mesh, which is shifted off Γ, lacks the crystal's symmetry. For 107 bulk crystals with that warning, the HSE06 gaps were within 0.1 eV of VASP's. Its effect on the slabs is untested.", "warnings": ["Nothing tests how far the two crystals would react in time, or whether this interface could be grown. Other faces, endings or oxygen contents can give very different values."], "caution": "Some of these results are doubtful; see the notes after them.", "substrate": {"formula": "HfO2", "space_group": "Fm-3m", "lattice_lengths_A": [5.038, 5.038, 5.038], "face": "(111)", "cells_in_the_ending": 1, "outer_planes_before_relaxing": "O, Hf at 0.7 Å, O at 1.5 Å, O at 2.9 Å", "on_the_relaxed_bare_face": "each element's outermost atom lies at a depth of 0.0 Å for O and 0.8 Å for Hf", "hse06_gap_eV": 5.43, "r2scan_rvv10_gap_without_spin_orbit_coupling_eV": 4.29, "spin_orbit_coupling_included": true, "bare_ionisation_energy_eV": 7.87, "bare_electron_affinity_eV": 2.44}, "film": {"formula": "PbS", "space_group": "Fm-3m", "lattice_lengths_A": [5.944, 5.944, 5.944], "face": "(100)", "cells_in_the_ending": 1, "outer_planes_before_relaxing": "PbS, PbS at 3.0 Å", "on_the_relaxed_bare_face": "each element's outermost atom lies at a depth of 0.0 Å for Pb and 0.0 Å for S", "note": "The lattice lengths are the unstrained crystal's, and the bare levels the strained film's.", "hse06_gap_eV": 0.3, "r2scan_rvv10_gap_without_spin_orbit_coupling_eV": 0.59, "spin_orbit_coupling_included": true, "bare_ionisation_energy_eV": 4.49, "bare_electron_affinity_eV": 4.19}, "fit": "3 cells of PbS(100) on 5 of HfO₂(111), with [001] along [1-21], in 55.0 Å² and 153 atoms; the film is strained by +3.8% and −0.1% in the plane and −0.4% along its normal", "values": {"valence_offset_eV": 2.62, "conduction_offset_eV": -2.51, "work_of_separation_J_per_m2": 0.53, "shortest_distance_across_A": 2.56, "interface_dipole_eV": -0.76, "alignment": "straddling (type I), with the lower conduction edge in PbS and the higher valence edge in PbS"}, "standard_errors": {}, "definitions": {"valence_offset_eV": "The film's valence edge less the substrate's.", "conduction_offset_eV": "The film's conduction edge less the substrate's.", "work_of_separation_J_per_m2": "The energy to part the interface into two relaxed slabs, with the film still strained.", "shortest_distance_across_A": "The shortest distance between an atom of the substrate and one of the film.", "interface_dipole_eV": "How far joining raises the film's levels against the substrate's, from where a common vacuum level puts them."}, "search": ["the learned potential PET-MAD, with D3's dispersion, relaxed 32 placings, and has a work of separation of 0.57 J/m² for this one", "HfO₂ ends, before relaxing and in one cell of its face, in O, Hf at 0.7 Å, O at 1.5 Å, O at 2.9 Å", "PbS ends, before relaxing and in one cell of its face, in PbS, PbS at 3.0 Å"], "other_endings": [], "bonding": "shortest distance across 2.56 Å (Pb–O, the film's atom first); contacts within 1.17 times their covalent radii and 0.7 Å of both atoms' shortest: S–Hf 1.8 per nm² at 2.69 Å", "structure": {"cell_A": [[0.0, 6.17, 0.0], [-8.906, -3.085, 0.0], [0.0, 0.0, 56.0]], "symbols": "O Hf O O Hf O O Hf O O Hf O O Hf O O Hf O O Hf O O Hf O O Hf O O Hf O O Hf O O Hf O O Hf O O Hf O O Hf O O Hf O O Hf O O Hf O O Hf O O Hf O O Hf O O Hf O O Hf O O Hf O O Hf O O Hf O O Hf O O Hf O O Hf O O Hf O O Hf O O Hf O O Hf O O Hf O O Hf O Pb S Pb S Pb S Pb S Pb S Pb S Pb S Pb S Pb S Pb S Pb S Pb S Pb S Pb S Pb S Pb S Pb S Pb S Pb S Pb S Pb S Pb S Pb S Pb S", "substrate_atoms": 105, "positions_from_the_learned_potential_A": [[-7.12, 2.06, 6.8], [-7.13, -0.01, 7.6], [-5.34, 1.03, 8.33], [-7.12, -0.0, 9.73], [-5.35, 1.03, 10.48], [-7.12, 2.06, 11.2], [-5.34, 1.03, 12.67], [-7.12, 2.06, 13.4], [-7.12, 0.0, 14.13], [-7.12, 2.06, 15.58], [-7.12, 0.0, 16.31], [-5.34, 1.03, 17.03], [-7.12, 0.0, 18.49], [-5.34, 1.03, 19.22], [-7.12, 2.06, 19.94], [-5.34, 1.04, 21.42], [-7.13, 2.05, 22.12], [-7.12, 0.03, 22.89], [-7.12, 2.04, 24.36], [-7.13, 0.03, 25.07], [-5.28, 1.02, 25.86], [-3.56, 2.06, 6.8], [-3.57, -0.01, 7.6], [-1.78, 1.03, 8.33], [-3.56, -0.0, 9.73], [-1.79, 1.03, 10.48], [-3.56, 2.06, 11.2], [-1.78, 1.03, 12.67], [-3.56, 2.06, 13.4], [-3.56, 0.0, 14.13], [-3.56, 2.06, 15.58], [-3.56, 0.0, 16.31], [-1.78, 1.03, 17.03], [-3.56, 0.0, 18.49], [-1.78, 1.03, 19.22], [-3.56, 2.06, 19.94], [-1.79, 1.02, 21.43], [-3.58, 2.06, 22.11], [-3.6, -0.02, 22.88], [-3.6, 2.07, 24.26], [-3.56, -0.0, 24.96], [-1.82, 1.06, 25.74], [-5.34, -1.03, 6.8], [-5.35, 3.08, 7.6], [-3.56, 4.11, 8.33], [-5.34, 3.08, 9.73], [-3.57, 4.11, 10.48], [-5.34, -1.03, 11.2], [-3.56, 4.11, 12.67], [-5.34, -1.03, 13.4], [-5.34, 3.09, 14.13], [-5.34, -1.03, 15.58], [-5.34, 3.09, 16.31], [-3.56, 4.11, 17.03], [-5.34, 3.09, 18.49], [-3.56, 4.11, 19.22], [-5.34, -1.03, 19.94], [-3.56, 4.1, 21.43], [-5.37, -1.03, 22.13], [-5.37, 3.1, 22.89], [-5.41, -1.04, 24.34], [-5.31, 3.09, 25.01], [-3.52, 4.14, 25.74], [-8.9, -1.03, 6.8], [-0.0, 6.16, 7.6], [-7.12, -2.06, 8.33], [-8.91, 3.08, 9.73], [-7.13, -2.06, 10.48], [-0.0, 2.06, 11.2], [-7.12, -2.06, 12.67], [0.0, 2.06, 13.4], [-0.0, 0.0, 14.13], [0.0, 2.06, 15.58], [-0.0, 0.0, 16.31], [-7.12, -2.06, 17.03], [-0.0, 0.0, 18.49], [-7.12, -2.06, 19.22], [0.0, 2.06, 19.94], [-7.13, -2.04, 21.41], [-8.89, -1.03, 22.12], [-8.87, 3.09, 22.89], [-8.84, -1.04, 24.33], [-0.03, -0.0, 25.0], [-7.13, -2.13, 25.96], [-1.78, 5.14, 6.8], [-1.78, 3.08, 7.6], [-8.9, 1.03, 8.33], [-1.78, 3.08, 9.73], [-0.01, 4.11, 10.48], [-1.78, 5.14, 11.2], [-0.0, 4.11, 12.67], [-1.78, 5.14, 13.4], [-1.78, 3.09, 14.13], [-1.78, 5.14, 15.58], [-1.78, 3.09, 16.31], [-0.0, 4.11, 17.03], [-1.78, 3.09, 18.49], [0.0, 4.11, 19.22], [-1.78, 5.14, 19.94], [-0.0, 4.12, 21.42], [-1.78, 5.14, 22.1], [-1.75, 3.06, 22.88], [-1.76, 5.16, 24.25], [-1.79, 3.08, 24.96], [-0.07, 4.12, 25.84], [-7.21, 0.38, 49.2], [-7.2, 3.17, 49.16], [-7.2, 3.32, 46.39], [-7.2, 0.2, 46.43], [-7.2, 0.25, 43.3], [-7.2, 3.33, 43.3], [-7.2, 3.33, 40.34], [-7.2, 0.25, 40.34], [-7.2, 0.25, 37.38], [-7.2, 3.33, 37.38], [-7.2, 3.33, 34.42], [-7.2, 0.25, 34.42], [-7.19, 0.17, 31.36], [-7.2, 3.44, 31.47], [-7.18, 3.5, 28.43], [-7.19, 0.12, 28.53], [-4.24, 3.47, 49.2], [-4.23, 0.08, 49.16], [-4.23, 0.24, 46.39], [-4.23, 3.28, 46.43], [-4.24, 3.33, 43.3], [-4.24, 0.25, 43.3], [-4.24, 0.25, 40.34], [-4.24, 3.33, 40.34], [-4.24, 3.33, 37.38], [-4.24, 0.25, 37.38], [-4.24, 0.25, 34.42], [-4.24, 3.33, 34.42], [-4.26, 3.3, 31.34], [-4.23, 0.21, 31.35], [-4.3, 0.42, 28.5], [-4.28, 3.14, 28.6], [-1.27, 0.38, 49.2], [-1.26, 3.17, 49.16], [-1.26, 3.32, 46.39], [-1.26, 0.2, 46.43], [-1.27, 0.25, 43.3], [-1.27, 3.33, 43.3], [-1.27, 3.33, 40.34], [-1.27, 0.25, 40.34], [-1.27, 0.25, 37.38], [-1.27, 3.33, 37.38], [-1.27, 3.33, 34.42], [-1.27, 0.25, 34.42], [-1.24, 0.23, 31.33], [-1.26, 3.26, 31.33], [-1.19, 3.5, 28.52], [-1.21, 0.04, 28.6]], "relaxed_positions_A": [[-7.12, 2.06, 6.8], [-7.13, -0.01, 7.6], [-5.34, 1.03, 8.33], [-7.12, -0.0, 9.73], [-5.35, 1.03, 10.48], [-7.12, 2.06, 11.2], [-5.34, 1.03, 12.67], [-7.12, 2.06, 13.4], [-7.12, 0.0, 14.13], [-7.12, 2.06, 15.58], [-7.12, 0.0, 16.31], [-5.34, 1.03, 17.03], [-7.12, 0.0, 18.49], [-5.34, 1.03, 19.22], [-7.12, 2.06, 19.94], [-5.29, 1.12, 21.42], [-7.12, 2.03, 22.16], [-7.12, -0.01, 22.54], [-7.12, 1.84, 24.36], [-7.13, 0.05, 25.51], [-5.2, 1.12, 25.96], [-3.56, 2.06, 6.8], [-3.57, -0.01, 7.6], [-1.78, 1.03, 8.33], [-3.56, -0.0, 9.73], [-1.79, 1.03, 10.48], [-3.56, 2.06, 11.2], [-1.78, 1.03, 12.67], [-3.56, 2.06, 13.4], [-3.56, 0.0, 14.13], [-3.56, 2.06, 15.58], [-3.56, 0.0, 16.31], [-1.78, 1.03, 17.03], [-3.56, 0.0, 18.49], [-1.78, 1.03, 19.22], [-3.56, 2.06, 19.94], [-1.81, 0.99, 21.43], [-3.56, 2.06, 22.11], [-3.64, -0.06, 22.89], [-3.58, 2.07, 24.23], [-3.59, 0.01, 24.94], [-1.77, 1.08, 25.68], [-5.34, -1.03, 6.8], [-5.35, 3.08, 7.6], [-3.56, 4.11, 8.33], [-5.34, 3.08, 9.73], [-3.57, 4.11, 10.48], [-5.34, -1.03, 11.2], [-3.56, 4.11, 12.67], [-5.34, -1.03, 13.4], [-5.34, 3.09, 14.13], [-5.34, -1.03, 15.58], [-5.34, 3.09, 16.31], [-3.56, 4.11, 17.03], [-5.34, 3.09, 18.49], [-3.56, 4.11, 19.22], [-5.34, -1.03, 19.94], [-3.53, 4.08, 21.43], [-5.42, -1.02, 22.16], [-5.4, 3.17, 22.97], [-5.54, -0.9, 24.41], [-5.32, 3.09, 25.04], [-3.57, 4.16, 25.68], [-8.9, -1.03, 6.8], [-0.0, 6.16, 7.6], [-7.12, -2.06, 8.33], [-8.91, 3.08, 9.73], [-7.13, -2.06, 10.48], [-0.0, 2.06, 11.2], [-7.12, -2.06, 12.67], [0.0, 2.06, 13.4], [0.0, 0.0, 14.13], [0.0, 2.06, 15.58], [0.0, 0.0, 16.31], [-7.12, -2.06, 17.03], [0.0, 0.0, 18.49], [-7.12, -2.06, 19.22], [0.0, 2.06, 19.94], [-7.13, -2.14, 21.36], [-8.83, -1.02, 22.16], [-8.85, 3.17, 22.97], [-8.7, -0.9, 24.4], [-0.03, 0.0, 25.04], [-7.13, -2.28, 25.97], [-1.78, 5.14, 6.8], [-1.78, 3.08, 7.6], [-8.9, 1.03, 8.33], [-1.78, 3.08, 9.73], [-0.01, 4.11, 10.48], [-1.78, 5.14, 11.2], [0.0, 4.11, 12.67], [-1.78, 5.14, 13.4], [-1.78, 3.09, 14.13], [-1.78, 5.14, 15.58], [-1.78, 3.09, 16.31], [0.0, 4.11, 17.03], [-1.78, 3.09, 18.49], [0.0, 4.11, 19.22], [-1.78, 5.14, 19.94], [-0.06, 4.2, 21.42], [-1.79, 5.14, 22.11], [-1.71, 3.02, 22.9], [-1.77, 5.16, 24.23], [-1.76, 3.09, 24.94], [-0.15, 4.21, 25.95], [-7.17, 0.35, 49.19], [-7.16, 3.14, 49.15], [-7.16, 3.29, 46.38], [-7.16, 0.17, 46.42], [-7.17, 0.22, 43.29], [-7.17, 3.3, 43.29], [-7.17, 3.3, 40.33], [-7.17, 0.22, 40.33], [-7.17, 0.22, 37.36], [-7.17, 3.3, 37.36], [-7.17, 3.3, 34.4], [-7.17, 0.22, 34.4], [-7.16, 0.17, 31.49], [-7.16, 3.51, 31.46], [-7.16, 3.41, 28.49], [-7.15, 0.04, 28.2], [-4.2, 3.44, 49.19], [-4.19, 0.05, 49.15], [-4.2, 0.21, 46.38], [-4.19, 3.25, 46.42], [-4.2, 3.3, 43.29], [-4.2, 0.22, 43.29], [-4.2, 0.22, 40.33], [-4.2, 3.3, 40.33], [-4.2, 3.3, 37.36], [-4.2, 0.22, 37.36], [-4.2, 0.22, 34.4], [-4.2, 3.3, 34.4], [-4.2, 3.37, 31.37], [-4.22, 0.19, 31.35], [-4.21, 0.44, 28.5], [-4.24, 3.16, 28.61], [-1.23, 0.35, 49.19], [-1.22, 3.14, 49.15], [-1.23, 3.29, 46.38], [-1.22, 0.17, 46.42], [-1.23, 0.22, 43.29], [-1.23, 3.3, 43.29], [-1.23, 3.3, 40.33], [-1.23, 0.22, 40.33], [-1.23, 0.22, 37.36], [-1.23, 3.3, 37.36], [-1.23, 3.3, 34.4], [-1.23, 0.22, 34.4], [-1.22, 0.29, 31.37], [-1.2, 3.26, 31.34], [-1.21, 3.52, 28.5], [-1.18, 0.06, 28.61]], "largest_force_eV_per_A": 0.056}, "notes_on_the_results": {"warnings": ["Spin–orbit coupling may close or invert PbS's gap, so its edges may be out by a few tenths of an eV.", "The comparison with measurements had no search of the whole zone, and took every spin–orbit shift from r²SCAN, so it doesn't test how the edges of PbS are found here."]}, "run_times": ["structure search with the learned potential PET-MAD and D3 (153 atoms): 348 s on 16 vCPUs (Intel Xeon).", "r²SCAN+rVV10 potentials and edges of a bulk crystal in our DFT code, 2 runs (2 to 3 atoms): 5 to 7 s each on 16 vCPUs (AMD EPYC, Intel Xeon).", "HSE06 band edges of a bulk crystal in our DFT code, 2 runs (2 to 3 atoms): 8 s each on 16 vCPUs (AMD EPYC, Intel Xeon).", "r²SCAN+rVV10 relaxation of a slab in our DFT code, 3 runs (48 to 153 atoms): 37 to 2,449 s each on 16 vCPUs (AMD EPYC, Intel Xeon).", "r²SCAN+rVV10 single point of a slab in our DFT code, 3 runs (48 to 153 atoms): 37 to 329 s each on 16 vCPUs (AMD EPYC).", "HSE06 band edges of HfO₂, at listed points and over the zone, in our DFT code (3 atoms): 7 s on 16 vCPUs (Intel Xeon).", "HSE06 band edges of PbS, at listed points and over the zone, in our DFT code (2 atoms): 9 s on 16 vCPUs (AMD EPYC).", "HSE06 band edges of PbS over the zone, without and with spin–orbit coupling, each started from r²SCAN, in our DFT code (2 atoms): 54 s on 16 vCPUs (Intel Xeon)."]}